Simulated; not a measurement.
{"formula": "LuNbO4", "space_group": "I4_1/a", "property": "infrared spectrum", "method": {"name": "r²SCAN, from the harmonic vibrations at Γ and the Born charges", "program": "dft", "known_error": "In our tests of r²SCAN on 200 measured infrared and Raman lines of 41 crystals, half of the frequencies were within 1.6% and nine in ten within 7%, soft ones worst, but no intensity was compared with a measurement."}, "notes": ["By symmetry, the optical modes are 3Ag + 5Bg + 5Eg, seen in Raman spectra alone; 4Au + 4Eu, seen in infrared spectra alone; and 3Bu, seen in neither.", "Only a few kinds of bond are examined in naming a mode's motion, so it may also stretch others.", "The lines are at their harmonic, transverse frequencies. Stability away from Γ wasn't calculated. Intensities are areas, averaged over directions and for a mole of the formula as it's written. A relative one has the largest as 100, and is null where symmetry forbids the line. Brackets give the direction of the field that is absorbed. Only the main shares of the kinetic energy are given.", "The remaining notes are on the crystal's structure and ground state.", "In a wide-gap oxide of Ti, V, Nb, Ta, Mo or W, the gap in r²SCAN is typically 0 to 15% below the measured edge of absorption, by our tests."], "structure": {"origin_choice": 2, "cell": {"a": 5.134, "c": 10.816}, "sites": [["Lu", "4a", 0, 0.25, 0.125], ["Nb", "4b", 0, 0.25, 0.625], ["O", "16f", 0.1828, 0.0024, 0.2845]], "relaxed_in": "r²SCAN", "starting_structure": "a guess, made by putting other elements into another crystal's structure, and relaxing or resizing it with learned potentials"}, "values": {"infrared_active_lines": 8, "strongest_line_cm-1": 638, "its_intensity_km_per_mol": 3008, "total_intensity_km_per_mol": 6268, "highest_polar_longitudinal_frequency_cm-1": 826, "lines": [{"frequency_cm-1": 106, "symmetry": "Bg", "relative_intensity": null, "raman_active": true, "kinetic_energy": "Nb 45%, Lu 39%, O 17%"}, {"frequency_cm-1": 118, "symmetry": "Eg", "relative_intensity": null, "raman_active": true, "kinetic_energy": "Lu 89%"}, {"frequency_cm-1": 131, "symmetry": "Au (∥ c)", "relative_intensity": 0, "raman_active": false, "kinetic_energy": "Nb 53%, Lu 29%, O 18%"}, {"frequency_cm-1": 133, "symmetry": "Eu (⊥ c)", "relative_intensity": 17, "raman_active": false, "kinetic_energy": "O 88%", "motion": "bends NbO₄ groups"}, {"frequency_cm-1": 165, "symmetry": "Bg", "relative_intensity": null, "raman_active": true, "kinetic_energy": "Lu 60%, Nb 20%, O 20%"}, {"frequency_cm-1": 184, "symmetry": "Eu (⊥ c)", "relative_intensity": 12, "raman_active": false, "kinetic_energy": "Lu 45%, Nb 35%, O 19%"}, {"frequency_cm-1": 194, "symmetry": "Eg", "relative_intensity": null, "raman_active": true, "kinetic_energy": "Nb 64%, O 26%", "motion": "shifts NbO₄ groups"}, {"frequency_cm-1": 208, "symmetry": "Au (∥ c)", "relative_intensity": 15, "raman_active": false, "kinetic_energy": "O 82%, Lu 18%", "motion": "bends NbO₄ groups"}, {"frequency_cm-1": 239, "symmetry": "Ag", "relative_intensity": null, "raman_active": true, "kinetic_energy": "O 100%", "motion": "turns NbO₄ groups"}, {"frequency_cm-1": 279, "symmetry": "Bu", "relative_intensity": null, "raman_active": false, "kinetic_energy": "O 100%", "motion": "turns NbO₄ groups"}, {"frequency_cm-1": 317, "symmetry": "Ag", "relative_intensity": null, "raman_active": true, "kinetic_energy": "O 100%", "motion": "bends NbO₄ groups"}, {"frequency_cm-1": 345, "symmetry": "Bg", "relative_intensity": null, "raman_active": true, "kinetic_energy": "O 83%, Nb 16%", "motion": "bends NbO₄ groups"}, {"frequency_cm-1": 356, "symmetry": "Eu (⊥ c)", "relative_intensity": 19, "raman_active": false, "kinetic_energy": "O 95%", "motion": "turns NbO₄ groups"}, {"frequency_cm-1": 365, "symmetry": "Eg", "relative_intensity": null, "raman_active": true, "kinetic_energy": "O 87%", "motion": "turns NbO₄ groups"}, {"frequency_cm-1": 441, "symmetry": "Eg", "relative_intensity": null, "raman_active": true, "kinetic_energy": "O 98%", "motion": "bends NbO₄ groups"}, {"frequency_cm-1": 465, "symmetry": "Au (∥ c)", "relative_intensity": 16, "raman_active": false, "kinetic_energy": "O 91%", "motion": "bends NbO₄ groups"}, {"frequency_cm-1": 466, "symmetry": "Bg", "relative_intensity": null, "raman_active": true, "kinetic_energy": "O 98%", "motion": "bends NbO₄ groups"}, {"frequency_cm-1": 547, "symmetry": "Bu", "relative_intensity": null, "raman_active": false, "kinetic_energy": "O 100%", "motion": "bends NbO₄ groups"}, {"frequency_cm-1": 638, "symmetry": "Eu (⊥ c)", "relative_intensity": 100, "raman_active": false, "kinetic_energy": "O 78%, Nb 22%", "motion": "stretches Nb–O antisymmetrically"}, {"frequency_cm-1": 641, "symmetry": "Au (∥ c)", "relative_intensity": 29, "raman_active": false, "kinetic_energy": "O 90%", "motion": "stretches Nb–O antisymmetrically"}, {"frequency_cm-1": 701, "symmetry": "Eg", "relative_intensity": null, "raman_active": true, "kinetic_energy": "O 87%", "motion": "stretches Nb–O antisymmetrically"}, {"frequency_cm-1": 724, "symmetry": "Bg", "relative_intensity": null, "raman_active": true, "kinetic_energy": "O 82%, Nb 17%", "motion": "stretches Nb–O antisymmetrically"}, {"frequency_cm-1": 795, "symmetry": "Bu", "relative_intensity": null, "raman_active": false, "kinetic_energy": "O 100%", "motion": "stretches Nb–O symmetrically"}, {"frequency_cm-1": 799, "symmetry": "Ag", "relative_intensity": null, "raman_active": true, "kinetic_energy": "O 100%", "motion": "stretches Nb–O symmetrically"}]}, "ground_state": {"method": "r²SCAN", "program": "dft", "energy_above_hull_meV_per_atom": 0, "magnetic_order": "none"}, "notes_on_the_results": {"notes": ["The Born charges, as means over directions and each element's atoms, are 4.24 for Lu, 5.44 for Nb and −2.42 for O. A line's dipole needn't follow from the mean Born charges, since their principal values run from −3.84 to −1.57 for O."]}, "run_times": {"this_property": ["r²SCAN DFPT Γ-point phonons, permittivity and Born charges with their ground state (12 atoms, 75 k-points, further k-points of its own for the field's response): 24 s on 16 vCPUs (AMD EPYC)."]}}